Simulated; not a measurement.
{"formula": "Be3WN4", "space_group": "Pmn2_1", "property": "orbital make-up of the electronic states", "method": {"name": "r²SCAN, with Löwdin's projections of the states", "program": "our DFT code", "known_error": "In our tests on 61 crystals, our DFT code and VASP agreed within 0.05 eV on a centre and 1 point on a share nine times in ten, but another choice of orbitals often changes a share by 10 to 60% of itself, and typically moves a centre by 0.1 eV, or by 0.3 for an early metal's d and 0.7 for a metal's p."}, "notes": ["Our DFT code projects the states on free atoms' orbitals, made orthogonal by Löwdin's method, and our own script averages over energy, so counts and shares are approximate.", "A shell's centre is the mean energy of the middle 80% of its filled states, over all its element's atoms, and its marks are the means around their 10% and 90% points. Its count includes its share of the bonds, so a formally empty shell has one too.", "What a shell has below the lowest energy that is counted, as in the 2s bands of N, O and F, is left out, so its count can be short.", "Energies are from the valence-band top, and states are counted down to −12 eV. A shell may have gaps between its marks, so its centre is a mean and needn't be a level. Weight in a distant band can pull a mark far out, and the centre too.", "The shares of the highest filled and the lowest empty state are means over any states that are degenerate with them. Those within 0.3 eV can differ, since a flatter band nearby can outweigh that state.", "The rest of the states lies in shells that aren't named, such as most elements' outer s, or in no orbital, as between the atoms. Most metals' empty p shells aren't projected on, so their neighbours' counts and shares take in part of that weight.", "These states are calculated without spin–orbit coupling, which would split W 5d.", "The remaining notes are on the crystal's structure and ground state.", "The gap in r²SCAN is typically 20 to 30% too narrow, by our tests."], "structure": {"cell": {"a": 5.927, "b": 5.119, "c": 4.691}, "sites": [["Be", "2a", 0, 0.1847, 0], ["Be", "4b", 0.248, 0.3398, 0.4988], ["W", "2a", 0, 0.8352, 0.4933], ["N", "2a", 0, 0.1823, 0.3742], ["N", "2a", 0, 0.836, 0.8894], ["N", "4b", 0.241, 0.3397, 0.8735]], "relaxed_in": "r²SCAN", "starting_structure": "a guess, made by putting other elements into another crystal's structure, and relaxing or resizing it with learned potentials"}, "values": {"filled_shells": {"W 5d": {"electrons_per_atom": 3.4, "centre_eV": -3.56, "lower_mark_eV": -5.4, "upper_mark_eV": -1.2}, "N 2p": {"electrons_per_atom": 4.1, "centre_eV": -2.35, "lower_mark_eV": -5.1, "upper_mark_eV": -0.5}}, "shares_within_0.3_eV_of_the_valence_band_top_percent": {"N 2p": 86, "W 5d": 3, "the rest": 11}, "shares_within_0.3_eV_of_the_conduction_band_bottom_percent": {"W 5d": 59, "N 2p": 19, "the rest": 22}, "shares_of_the_highest_filled_state_percent": {"N 2p": 89, "W 5d": 1, "the rest": 10}, "shares_of_the_lowest_empty_state_percent": {"W 5d": 59, "N 2p": 17, "the rest": 24}}, "ground_state": {"method": "r²SCAN", "program": "our DFT code", "energy_above_hull_meV_per_atom": 0, "magnetic_order": "none"}, "run_times": {"this_property": ["Our DFT code, r²SCAN single point with density of states (16 atoms, 150 k-points, 1,320-point k-mesh for the density of states): 16 s on 16 vCPUs (AMD EPYC)."]}}